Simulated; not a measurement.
{"series": "Al clusters on bare GaN(10-10)", "what_changes": "the number of atoms", "about": "These values are gathered from the members' own records, and the series may have further members that aren't given here. A pair of members is compared in the methods that have both. The methods disagree on it if two put it in opposite orders, each by more than any stated margin, and it's otherwise too close to tell if one is within that margin. Signs are counted likewise. A percentage is null where the mean size is within the margin. Agreement between methods doesn't show that they're right.", "quantities": [{"quantity": "binding of the last atom, against a lone adatom, in eV", "methods_and_checks": ["Slab DFT in our DFT code, on the lowest flat and heaped clusters that a search with learned potentials and DFT found. Each semilocal method relaxed those, and any hybrid's or VASP's values are single points. A positive binding is a gain. One that breaks or much stretches a bond of the slab counts as reacted, and is used only where no other was found, or where most clusters react. A cluster is heaped if an atom sits on top of others, or stands over 1.2 Å above one and clearly further from the slab, so an upright one counts. Any other is called flat, and can be tilted, puckered or even three-dimensional. Either may be a saddle. This method missed our own marks against measurements. In r²SCAN+rVV10, dimers' binding on metals had a median error of 47% (0.09 eV; always guessing the measured median gives 34%), too strong in 6 of 14, with the right sign in 10 of 11 changes over 0.1 eV. Lone atoms' binding, nearly all on metals, had a median error of 26% (0.53 eV; always guessing the measured median gives 15%), too strong in 21 of 26, with the right sign in 48 of 62 changes over 0.1 eV. Whether the flat cluster of six is the lower gave the observed wetting in 50 of 59 pairs, and wrongly said 'wets' in 9 and 'does not wet' in 0, while guessing that metals alone are wetted gets 50. No nitride, silica or passivated face was among these. The search can miss a form's lowest cluster, and the slab, its mesh or a sheet's cell can be too small. A search of twice the effort from another seed, on 25 random pairs whose surface mostly stays intact, ended over 0.1 eV lower for 8 of 129 structures and as much higher for 1 (by at most 1.2 eV, or 11% of that one's binding against free atoms). It found 6 forms that the first hadn't, and missed 3. With a denser mesh (and a metal one layer thicker) or a wider sheet, the binding per atom of 12 clusters of four against free atoms moved by at most 0.09 eV (2%). Heaped less flat moved by at most 0.11 eV (10% of its mean size), but for one case whose new search missed the lowest heap, by 2.0 eV."], "members": [{"member": "2 atoms", "note": "Its own record lists doubts.", "r²SCAN+rVV10": 0.62, "PBEsol": 0.81, "rev-vdW-DF2": 0.6, "HSE06+D3(BJ)": 0.66}, {"member": "3 atoms", "note": "Its own record lists doubts.", "r²SCAN+rVV10": 0.66, "PBEsol": 0.75, "rev-vdW-DF2": 0.54}, {"member": "4 atoms", "note": "Its own record lists doubts.", "r²SCAN+rVV10": 1.09, "PBEsol": 1.17, "rev-vdW-DF2": 1.0}, {"member": "5 atoms", "note": "Its own record lists doubts.", "r²SCAN+rVV10": 0.87, "PBEsol": 1.01, "rev-vdW-DF2": 0.96}, {"member": "6 atoms", "note": "Its flat form's atoms differ in height by 0.9 Å, so that form isn't a level layer. Its own record lists doubts.", "r²SCAN+rVV10": 0.73, "PBEsol": 0.95, "rev-vdW-DF2": 0.59}], "agreement": {"margin": 0.05, "all methods": {"on_each_member's_sign": {"agree": 5, "disagree": 0}, "on_each_pair's_order": {"agree": 6, "disagree": 0, "too_close_to_tell": 4}}, "PBEsol against r²SCAN+rVV10": {"on_each_member's_sign": {"agree": 5, "disagree": 0}, "on_each_pair's_order": {"agree": 9, "disagree": 0, "too_close_to_tell": 1}, "mean_difference": 0.144, "mean_absolute_difference_as_percent_of_the_mean_size": 18.1, "mean_absolute_difference_in_changes_between_members_as_percent_of_their_mean_size": 33.0}, "rev-vdW-DF2 against r²SCAN+rVV10": {"on_each_member's_sign": {"agree": 5, "disagree": 0}, "on_each_pair's_order": {"agree": 6, "disagree": 0, "too_close_to_tell": 4}, "mean_difference": -0.056, "mean_absolute_difference_as_percent_of_the_mean_size": 11.6, "mean_absolute_difference_in_changes_between_members_as_percent_of_their_mean_size": 48.7}}}, {"quantity": "energy per atom over the bulk metal, in eV", "methods_and_checks": ["Slab DFT in our DFT code, on the lowest flat and heaped clusters that a search with learned potentials and DFT found. Each semilocal method relaxed those, and any hybrid's or VASP's values are single points. A positive binding is a gain. One that breaks or much stretches a bond of the slab counts as reacted, and is used only where no other was found, or where most clusters react. A cluster is heaped if an atom sits on top of others, or stands over 1.2 Å above one and clearly further from the slab, so an upright one counts. Any other is called flat, and can be tilted, puckered or even three-dimensional. Either may be a saddle. This method missed our own marks against measurements. In r²SCAN+rVV10, dimers' binding on metals had a median error of 47% (0.09 eV; always guessing the measured median gives 34%), too strong in 6 of 14, with the right sign in 10 of 11 changes over 0.1 eV. Lone atoms' binding, nearly all on metals, had a median error of 26% (0.53 eV; always guessing the measured median gives 15%), too strong in 21 of 26, with the right sign in 48 of 62 changes over 0.1 eV. Whether the flat cluster of six is the lower gave the observed wetting in 50 of 59 pairs, and wrongly said 'wets' in 9 and 'does not wet' in 0, while guessing that metals alone are wetted gets 50. No nitride, silica or passivated face was among these. The search can miss a form's lowest cluster, and the slab, its mesh or a sheet's cell can be too small. A search of twice the effort from another seed, on 25 random pairs whose surface mostly stays intact, ended over 0.1 eV lower for 8 of 129 structures and as much higher for 1 (by at most 1.2 eV, or 11% of that one's binding against free atoms). It found 6 forms that the first hadn't, and missed 3. With a denser mesh (and a metal one layer thicker) or a wider sheet, the binding per atom of 12 clusters of four against free atoms moved by at most 0.09 eV (2%). Heaped less flat moved by at most 0.11 eV (10% of its mean size), but for one case whose new search missed the lowest heap, by 2.0 eV."], "members": [{"member": "2 atoms", "note": "Its own record lists doubts.", "r²SCAN+rVV10": 0.34, "PBEsol": 0.45, "rev-vdW-DF2": 0.15}, {"member": "3 atoms", "note": "Its own record lists doubts.", "r²SCAN+rVV10": 0.22, "PBEsol": 0.33, "rev-vdW-DF2": 0.07}, {"member": "4 atoms", "note": "Its own record lists doubts.", "r²SCAN+rVV10": 0.06, "PBEsol": 0.17, "rev-vdW-DF2": -0.09}, {"member": "5 atoms", "note": "Its own record lists doubts.", "r²SCAN+rVV10": 0.0, "PBEsol": 0.11, "rev-vdW-DF2": -0.17}, {"member": "6 atoms", "note": "Its flat form's atoms differ in height by 0.9 Å, so that form isn't a level layer. Its own record lists doubts.", "r²SCAN+rVV10": -0.01, "PBEsol": 0.07, "rev-vdW-DF2": -0.17}], "agreement": {"margin": 0.04, "all methods": {"on_each_member's_sign": {"agree": 2, "disagree": 3}, "on_each_pair's_order": {"agree": 9, "disagree": 0, "too_close_to_tell": 1}}, "PBEsol against r²SCAN+rVV10": {"on_each_member's_sign": {"agree": 3, "disagree": 0, "too_close_to_tell": 2}, "on_each_pair's_order": {"agree": 9, "disagree": 0, "too_close_to_tell": 1}, "mean_difference": 0.104, "mean_absolute_difference_as_percent_of_the_mean_size": 82.5, "mean_absolute_difference_in_changes_between_members_as_percent_of_their_mean_size": 6.5}, "rev-vdW-DF2 against r²SCAN+rVV10": {"on_each_member's_sign": {"agree": 2, "disagree": 1, "too_close_to_tell": 2}, "on_each_pair's_order": {"agree": 9, "disagree": 0, "too_close_to_tell": 1}, "mean_difference": -0.164, "mean_absolute_difference_as_percent_of_the_mean_size": 130.2, "mean_absolute_difference_in_changes_between_members_as_percent_of_their_mean_size": 10.9}}}, {"quantity": "heaped less flat, for the whole cluster (positive if flat is lower), in eV", "methods_and_checks": ["Slab DFT in our DFT code, on the lowest flat and heaped clusters that a search with learned potentials and DFT found. Each semilocal method relaxed those, and any hybrid's or VASP's values are single points. A positive binding is a gain. One that breaks or much stretches a bond of the slab counts as reacted, and is used only where no other was found, or where most clusters react. A cluster is heaped if an atom sits on top of others, or stands over 1.2 Å above one and clearly further from the slab, so an upright one counts. Any other is called flat, and can be tilted, puckered or even three-dimensional. Either may be a saddle. This method missed our own marks against measurements. In r²SCAN+rVV10, dimers' binding on metals had a median error of 47% (0.09 eV; always guessing the measured median gives 34%), too strong in 6 of 14, with the right sign in 10 of 11 changes over 0.1 eV. Lone atoms' binding, nearly all on metals, had a median error of 26% (0.53 eV; always guessing the measured median gives 15%), too strong in 21 of 26, with the right sign in 48 of 62 changes over 0.1 eV. Whether the flat cluster of six is the lower gave the observed wetting in 50 of 59 pairs, and wrongly said 'wets' in 9 and 'does not wet' in 0, while guessing that metals alone are wetted gets 50. No nitride, silica or passivated face was among these. The search can miss a form's lowest cluster, and the slab, its mesh or a sheet's cell can be too small. A search of twice the effort from another seed, on 25 random pairs whose surface mostly stays intact, ended over 0.1 eV lower for 8 of 129 structures and as much higher for 1 (by at most 1.2 eV, or 11% of that one's binding against free atoms). It found 6 forms that the first hadn't, and missed 3. With a denser mesh (and a metal one layer thicker) or a wider sheet, the binding per atom of 12 clusters of four against free atoms moved by at most 0.09 eV (2%). Heaped less flat moved by at most 0.11 eV (10% of its mean size), but for one case whose new search missed the lowest heap, by 2.0 eV."], "members": [{"member": "3 atoms", "note": "Its own record lists doubts.", "r²SCAN+rVV10": 1.17, "PBEsol": 1.05, "rev-vdW-DF2": 1.11}, {"member": "4 atoms", "note": "Its own record lists doubts.", "r²SCAN+rVV10": 1.94, "PBEsol": 1.76, "rev-vdW-DF2": 1.92, "HSE06+D3(BJ)": 1.97}, {"member": "5 atoms", "note": "Its own record lists doubts.", "r²SCAN+rVV10": 0.9, "PBEsol": 0.82, "rev-vdW-DF2": 1.18}, {"member": "6 atoms", "note": "Its flat form's atoms differ in height by 0.9 Å, so that form isn't a level layer. Its own record lists doubts.", "r²SCAN+rVV10": 0.84, "PBEsol": 0.85, "rev-vdW-DF2": 0.94, "HSE06+D3(BJ)": 0.78}], "agreement": {"margin": 0.05, "all methods": {"on_each_member's_sign": {"agree": 4, "disagree": 0}, "on_each_pair's_order": {"agree": 4, "disagree": 1, "too_close_to_tell": 1}}, "PBEsol against r²SCAN+rVV10": {"on_each_member's_sign": {"agree": 4, "disagree": 0}, "on_each_pair's_order": {"agree": 5, "disagree": 0, "too_close_to_tell": 1}, "mean_difference": -0.0925, "mean_absolute_difference_as_percent_of_the_mean_size": 8.0, "mean_absolute_difference_in_changes_between_members_as_percent_of_their_mean_size": 17.1}, "rev-vdW-DF2 against r²SCAN+rVV10": {"on_each_member's_sign": {"agree": 4, "disagree": 0}, "on_each_pair's_order": {"agree": 5, "disagree": 1}, "mean_difference": 0.075, "mean_absolute_difference_as_percent_of_the_mean_size": 9.5, "mean_absolute_difference_in_changes_between_members_as_percent_of_their_mean_size": 31.9}, "HSE06+D3(BJ) against r²SCAN+rVV10": {"on_each_member's_sign": {"agree": 2, "disagree": 0}, "on_each_pair's_order": {"agree": 1, "disagree": 0}, "mean_difference": -0.015, "mean_absolute_difference_as_percent_of_the_mean_size": 3.2, "mean_absolute_difference_in_changes_between_members_as_percent_of_their_mean_size": 8.2}}}]}